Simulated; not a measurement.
{"property": "local vibrational modes of a defect", "host": "wurtzite ZnO", "formula": "ZnO", "defect": "Ag on a site of Zn paired with N on a site of O", "symbol": "Ag_Zn–N_O", "charge": "+2", "space_group_of_the_host": "P6_3mc", "series": ["Local modes of N on a site of O paired with another defect, in wurtzite ZnO", "Local modes of Ag_Zn–N_O in wurtzite ZnO, by charge", "Local modes of Ag_Zn–N_O(+2) across hosts"], "method": "Every value is calculated by DFT, and not measured, in the plane-wave PAW program VASP 6.6.1, and is in the meta-GGA r²SCAN unless it's under another method's name. The cell has 72 sites, on the lattice of r²SCAN in our DFT code, with one mean-value k-point, a cutoff of 500 eV and the PAW files Ag_sv_GW, N_GW_new, O_GW_new and Zn_GW. Its charge has a uniform background, and its forces no correction for that. Each run began with a rough one in PBEsol, from neutral atoms, whose mismatch in charge can set off a BRMIX warning there. The form and spin that it starts from were the lowest at this charge in HSE06, in a search of many sites, shapes and spins in our DFT code, on an earlier build, in which this charge is stable for some Fermi levels. That leaves out states whose carrier spreads into the host's bands. Such a search misses a lower form in about 4% of cases. r²SCAN relaxed that start, and moved the light atom (N#1) by ±0.02 Å along three axes. The other force constants began as the perfect supercell's in r²SCAN, with guessed springs for new bonds. Those that a local mode needs were then calculated, by further moves along it, until at least 95% of it lay along calculated moves. That analysis is by our own code. To compare methods, the screened hybrid HSE06 and the GGAs PBEsol and RPBE were each set to relax the defect in that cell, and to move it there along the highest of those modes, up to three (only the highest of a degenerate set), allowing for a small change in their shape. All keep that one lattice. Each method's own would change its values. There is no dispersion term, spin–orbit coupling, temperature or zero-point expansion of the lattice.", "lab_check": "For modes of heavier atoms, r²SCAN passed a check against 45 measured lines in semiconductors, with none in an oxide. It found no mode for one. Its harmonic values of the rest were 2.0% off on average and 9% at worst, and its changes between defects in one host were 8% off, with the right sign in 269 of the 270 that were over 3%. HSE06 was about 2% off, and PBEsol and RPBE 3 to 4% too low. Over both H and heavier atoms, 45 isotope shifts were 4.6% off. Most of the measured lines were read in abstracts, reviews and tables, and no mode in a gap of the host's bands was among them.", "known_error": "In 95 defects in oxides, nitrides and other crystals with wide gaps, a cell of about twice this size changed local modes by 0.5% on average and 2.6% at most, but for one that relaxed otherwise. A 2×2×2 k-mesh changed those of about 120 defects by 0.2% on average and 3% at most. Harder PAW files at 950 eV changed 115 defects' modes by 0.5% on average and 7% at most. Moving every atom changed three defects' by at most 0.2%. A mode near a band's edge can count as local in one cell and not in another, and one can be missed if it's weakly localised, above all in a gap, or if it lies mostly on a displaced neighbour. Under 1,000 cm⁻¹ HSE06's values, which come from its forces, are now and then rough. ", "definitions": "A local mode here lies outside the perfect crystal's phonon bands (over 1% above their top, or in a gap and 2.5% clear of them), and has at least 30% of its kinetic energy on the light atoms and their neighbours. The defect's other atoms may have modes of their own, which are given apart, and only where they were calculated and lie over 2% above the bands. The point group is that of the atoms within about 3 Å of the defect, to 0.05 Å. Modes that it makes degenerate are given as one, at their mean, since the cell's shape and its k-points can split them, and can lower the point group too. Wavenumbers are harmonic unless they're called anharmonic, and are for each element's commonest isotope. Whether a mode shows in infrared absorption or Raman scattering isn't calculated. A light atom's force constants and own wavenumbers are with every other atom held, along its three principal axes, and aren't lines of a spectrum. Its quartiles are those of the wavenumbers among which its kinetic energy along that axis is shared once all atoms move. Inside the host's bands these are rough, since they rest mostly on the perfect crystal's force constants, and are no sharp lines. A small v is a vacancy.", "notes": ["In the search this charge was not stable in r²SCAN, so it may not occur in equilibrium."], "structure_in_r²SCAN": {"shape": "One Ag lies 0.81 Å from a 4-fold site of Zn, with 1 N at 2.12 Å, 4 O at 2.26 to 2.81 Å and 1 Zn at 2.77 Å. One N lies 0.84 Å from a 4-fold site of O, with 1 O at 1.27 Å, 1 Zn at 2.03 Å and 1 Ag at 2.12 Å. A 4-fold site of O is empty, 1.35 Å from the Ag and 2.43 Å from the N. Those two atoms are 2.12 Å apart. Of the host's other atoms, these have drawn apart: Zn–O from 1.97 to 2.83 Å.", "point_group": "C1, but within 0.15 Å of Cs", "atoms_Å": {"N#1": "0.000 0.000 0.000", "O#2": "-0.994 0.585 0.521", "Zn#3": "1.364 -0.798 1.272", "Ag#4": "-0.131 0.110 -2.113"}, "largest_force_left_eV/Å": 0.005}, "electrons_in_r²SCAN": {"net_spin_μB": 2, "moments_in_the_atoms'_spheres_μB": {"N#1": 0.83, "O#2": 0.4, "Zn#3": 0.05, "Ag#4": 0.1}, "least_gap_within_one_spin_at_the_k_point_eV": 1.19, "energies_of_other_net_spins_above_it_unrelaxed_eV": {"0 μB, with every electron paired (opposed spins weren't tried, and may lie lower)": 0.81, "4 μB": 1.73}}, "top_of_the_host's_phonon_bands_in_r²SCAN": "584 cm⁻¹, from the force constants of a perfect cell of 140 sites. Those lack the long-range field of the longest longitudinal optical waves, which may lie higher, or in a gap. Without that field a gap among the optical bands can also close, and a mode in it then isn't listed.", "local_modes": [{"r²SCAN_wavenumber_cm⁻¹": 1333, "degeneracy": 1, "lies": "128% above the host's phonon bands", "motion": "It mainly stretches O#2–N#1.", "shares_of_its_kinetic_energy": {"N#1": 0.54, "O#2": 0.46}, "moves_for_a_longest_of_1": {"N#1": "0.80 -0.47 -0.37", "O#2": "-0.68 0.40 0.34"}, "changes_of_bonds_with_those_moves": {"N#1–O#2": 1.86, "N#1–Zn#3": -0.5, "N#1–Ag#4": -0.29}, "direction_of_N#1's_move": "68° from the c axis", "isotopes_in_r²SCAN": [{"change": "¹⁵N in place of ¹⁴N at N#1", "wavenumber_cm⁻¹": 1309, "shift_cm⁻¹": -24.0}, {"change": "¹⁸O in place of ¹⁶O at O#2", "wavenumber_cm⁻¹": 1299, "shift_cm⁻¹": -34.5}], "by_method_cm⁻¹": {"r²SCAN": 1333, "HSE06": 1461, "PBEsol": 1316, "RPBE": 1339}, "methods'_range_as_%_of_their_mean": 10.6}], "light_atoms_in_r²SCAN": [{"atom": "N#1", "neighbours_Å": {"O#2": 1.266, "Zn#3": 2.029, "Ag#4": 2.12}, "principal_axes": [{"axis": "-0.81 0.48 0.34", "force_constant_eV/Å²": 50.8, "own_wavenumber_cm⁻¹": 993, "quartiles_cm⁻¹": [260, 1330, 1330]}, {"axis": "0.29 -0.18 0.94", "force_constant_eV/Å²": 11.9, "own_wavenumber_cm⁻¹": 482, "quartiles_cm⁻¹": [480, 500, 530]}, {"axis": "0.51 0.86 0.01", "force_constant_eV/Å²": 1.79, "own_wavenumber_cm⁻¹": 186, "quartiles_cm⁻¹": [170, 190, 190]}]}], "bonds_by_method_Å": {"N#1–O#2": {"r²SCAN": 1.266, "HSE06": 1.25, "PBEsol": 1.265, "RPBE": 1.258}}, "host_crystal": {"primitive_cell_Å": ["3.2354 0.0000 0.0000", "-1.6177 2.8020 0.0000", "0.0000 0.0000 5.2115"], "supercell_matrices": {"72 sites": [[-1, -3, -1], [1, 3, -1], [3, 0, -1]]}}, "run_times": ["r²SCAN relaxation, force constants and local modes, in VASP, in the small cell (72 atoms): 13,864 s on 16 vCPUs (Intel Xeon).", "HSE06 relaxation and displacements, in VASP, in the small cell (72 atoms): 8,751 s on 32 vCPUs (Intel Xeon).", "PBEsol relaxation and displacements, in VASP, in the small cell (72 atoms): 989 s on 16 vCPUs (Intel Xeon).", "RPBE relaxation and displacements, in VASP, in the small cell (72 atoms): 1,253 s on 16 vCPUs (AMD EPYC).", "r²SCAN single point at another spin, in VASP, in the small cell, 2 runs (72 atoms): 397 to 463 s each on 16 vCPUs (AMD EPYC)."]}